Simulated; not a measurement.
{"formula": "Tl2HfSi3O9", "space_group": "P6_3/m", "property": "Bader charges", "method": {"name": "r²SCAN, with Bader's analysis of the density", "program": "our DFT code", "known_error": "In our tests on over 100 crystals, our DFT code's and VASP's mean charges of an element differed by 0.01 e in the median, and by about 0.3 e at most, in perchlorates, where our DFT code's match a calculation with all the electrons."}, "notes": ["Sites are numbered by element in the order of the structure's list, and are given only where an element's atoms differ by 0.05 e or more.", "A Bader charge is not an oxidation state: in a salt it's usually smaller, and in an alloy it also counts how the atoms share the space.", "Our own script averages the atoms' charges, and gives any maximum of the density on a bond between two like atoms of a non-metal or metalloid to those atoms.", "The values leave out spin–orbit coupling.", "The remaining notes are on the crystal's structure and ground state.", "The gap in r²SCAN is typically 20 to 30% too narrow, by our tests.", "With spin–orbit coupling a gap in r²SCAN is usually too narrow, so it needn't be nearer the real one than the gap without."], "values": {"mean_charges_e": {"Tl": 0.83, "Hf": 2.83, "Si": 3.33, "O": -1.61}, "charges_of_unlike_sites_e": {"O1": -1.7, "O2": -1.56}, "mean_basin_volumes_Å3": {"Tl": 28.5, "Hf": 9.8, "Si": 2.8, "O": 15.8}}, "structure": {"cell": {"a": 7.011, "c": 10.2}, "sites": [["Tl", "4f", "1/3", "2/3", 0.0603], ["Hf", "2b", 0, 0, 0], ["Si", "6h", 0.3871, 0.1314, 0.25], ["O", "6h", 0.4909, 0.4001, 0.25], ["O", "12i", 0.0264, 0.7723, 0.6168]], "relaxed_in": "r²SCAN", "starting_structure": "a guess, made by putting other elements into another crystal's structure, and relaxing or resizing it with learned potentials"}, "ground_state": {"method": "r²SCAN", "program": "our DFT code", "energy_above_hull_meV_per_atom": 0, "magnetic_order": "none"}, "run_times": {"this_property": ["Our DFT code, r²SCAN single point with Bader charges (30 atoms, 108 k-points): 8 s on 16 vCPUs (AMD EPYC)."]}}